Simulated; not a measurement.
{"series": "Paramagnetic Cl on a site of a group-IV crystal, at the charge +2, with S = 1/2", "what_changes": "the host or the site, and with them perhaps the atom that holds the spin", "about": "These values are gathered from the members' own records, and the series may have further members that aren't given here. A pair of members is compared in the methods that have both. The methods disagree on it if two put it in opposite orders, each by more than any stated margin, and it's otherwise too close to tell if one is within that margin. Signs are counted likewise. A percentage is null where the mean size is within the margin. Agreement between methods doesn't show that they're right.", "quantities": [{"quantity": "the isotropic hyperfine coupling of ³⁵Cl, in MHz", "methods_and_checks": ["These are calculated by DFT in VASP, in HSE06, a dielectric-dependent PBE0, r²SCAN and PBEsol, all at HSE06's static structure, with no spin–orbit coupling. Even in the hybrids, a small isotropic part can be off by tens of per cent or more for that reason, as each record's tests on radicals show. Each cell has one k-point. For the same spin density a coupling goes as 1/S. Against measured couplings, HSE06's median error in size was 7% for nuclei other than transition-metal guests' own, which passed our check, and 39% for those, which missed it: d³ and d⁵ ions were too small, and the d⁷ and d⁸ ions of Co, Ni and Cu too large."], "members": [{"member": "Cl_C(+2) in 3C-SiC", "note": "its own record has a further note; its spin is spread widely", "HSE06": 98.5}, {"member": "Cl_C(+2) in 4H-SiC", "note": "on the hexagonal site of C. In PBEsol this coupling differs between the one k-point and a mesh by 11% of the larger.", "HSE06": 66.9, "DD-PBE0": 70.8, "r²SCAN": 64.2, "PBEsol": 79.3}, {"member": "Cl_C(+2) in diamond", "HSE06": 87.0, "DD-PBE0": 70.8, "r²SCAN": 77.7, "PBEsol": 34.9}, {"member": "Cl_Si(+2) in silicon", "note": "no value for PBEsol, whose state differs from HSE06's", "HSE06": 253.0, "DD-PBE0": 244.0, "r²SCAN": 249.0}]}, {"quantity": "the net spin in the space that is nearer to the guest than to any other atom, in electrons", "methods_and_checks": ["These are calculated by DFT in VASP, in HSE06, a dielectric-dependent PBE0, r²SCAN and PBEsol, all at HSE06's static structure, with no spin–orbit coupling. Even in the hybrids, a small isotropic part can be off by tens of per cent or more for that reason, as each record's tests on radicals show. Each cell has one k-point. For the same spin density a coupling goes as 1/S. Against measured couplings, HSE06's median error in size was 7% for nuclei other than transition-metal guests' own, which passed our check, and 39% for those, which missed it: d³ and d⁵ ions were too small, and the d⁷ and d⁸ ions of Co, Ni and Cu too large."], "members": [{"member": "Cl_C(+2) in 3C-SiC", "note": "its own record has a further note; its spin is spread widely", "HSE06": 0.011}, {"member": "Cl_C(+2) in 4H-SiC", "note": "on the hexagonal site of C", "HSE06": 0.02, "DD-PBE0": 0.02, "r²SCAN": 0.019, "PBEsol": 0.021}, {"member": "Cl_C(+2) in diamond", "HSE06": 0.184, "DD-PBE0": 0.187, "r²SCAN": 0.189, "PBEsol": 0.196}, {"member": "Cl_Si(+2) in silicon", "note": "no value for PBEsol, whose state differs from HSE06's", "HSE06": 0.054, "DD-PBE0": 0.053, "r²SCAN": 0.055}]}]}